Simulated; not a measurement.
{"formula": "Ba2La2Ge4O13", "space_group": "C2/c", "property": "band gap", "method": {"name": "HSE06, without phonons or spin–orbit coupling, but for the values that name the coupling", "program": "dft", "known_error": "In our tests on crystals other than halides to which it gave 4 to 6 eV, HSE06 missed 14 measured band gaps by 0.4 eV on average, nearly always too narrow, and 28 edges of absorption by as much, either way."}, "notes": ["Coordinates of k are in the reciprocal axes of the conventional cell."], "values": {"band_gap_eV": 5.62, "gap_type": "direct", "valence_top_at": "Γ", "conduction_bottom_at": "Γ", "least_direct_gap_eV": 5.62, "band_gap_with_spin_orbit_eV": 5.62}, "structure": {"cell": {"a": 13.435, "b": 5.482, "c": 18.108, "beta": 105.72}, "sites": [["Ba", "8f", 0.1564, 0.007, 0.3327], ["La", "8f", 0.1189, 0.0124, 0.0882], ["Ge", "8f", 0.0664, 0.4542, 0.6867], ["Ge", "8f", 0.1188, 0.4657, 0.4584], ["O", "4e", 0, 0.6786, 0.25], ["O", "8f", 0.0142, 0.343, 0.9036], ["O", "8f", 0.0706, 0.1681, 0.4621], ["O", "8f", 0.0753, 0.2341, 0.1938], ["O", "8f", 0.166, 0.4097, 0.049], ["O", "8f", 0.1753, 0.2736, 0.7], ["O", "8f", 0.2009, 0.4573, 0.3984]], "relaxed_in": "r²SCAN", "starting_structure": "a guess, made by putting other elements into another crystal's structure, and relaxing or resizing it with learned potentials"}, "ground_state": {"method": "r²SCAN", "program": "dft", "energy_above_hull_meV_per_atom": 0, "band_gap_eV": 4.52, "magnetic_order": "none"}, "notes_on_the_results": {"notes": ["The valence bands are as high at the zone-boundary point k = (0, 0, 0.5), to within 0.01 eV.", "Spin–orbit coupling doesn't change the gap in r²SCAN on this structure, and so is taken not to change HSE06's."]}, "run_times": {"this_property": ["HSE06 single point with band energies (42 atoms, 12 k-points, bands at 3 k-points): 45 s on 16 vCPUs (AMD EPYC).", "r²SCAN+SOC single point with band energies (42 atoms, 15 k-points, with a search for the band edges over many further k-points): 61 s on 16 vCPUs (AMD EPYC).", "Together these used 28 vCPU-minutes.", "Of these, the runs added for a study of the band edges with spin–orbit coupling (methods run: r²SCAN+SOC) used 16 vCPU-minutes.", "A calculation may also rest on runs that weren't added for it."]}}